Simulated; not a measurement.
{"material": "P6₃mc InN(0001)A on P-3m1 MgI₂(0001)", "family": "junctions of semiconductors and insulators", "design": {"substrate": "MgI2", "film": "InN", "fit": 1}, "method": "One abrupt interface between two stoichiometric slabs in vacuum, at 0 K, with the film strained to the substrate. Indices are on the axes of each space group's standard setting. Each crystal was relaxed beforehand in r²SCAN+rVV10 in VASP. The learned potential PET-MAD ranked its faces and endings, and with D3 chose the arrangement, and but for magnetic metals and some other magnets set the film's thinning and inner displacements and each slab's far face, which DFT holds as they are. r²SCAN+rVV10 in our DFT code (PAW, 480 eV, dipole correction) relaxed up to 6 Å on each side of the interface, and the same atoms of each slab alone, for up to three pairs of endings. The values are those of the pair with the highest work of separation less the cost of its two cuts, which is the potential's less what the bare slabs gain in DFT. Band edges are those of the unstrained bulk crystals in HSE06, plus any spin–orbit shift, lined up by the atoms' potentials in each slab's middle, and followed to the interface along any field there. The spin–orbit shifts of InN are HSE06's own, on that build. They're how far the whole zone's edges move, against the mean potential, when the coupling is turned on. The spin–orbit shifts of MgI₂ are from r²SCAN in VASP. A bare slab's levels follow its field only until a band edge reaches the Fermi level, but the dipole follows it all the way, as the joined cell's levels do.", "check_against_measurements": {"summary": "The valence offsets were compared with published measurements on 103 pairs, whatever face was measured, and the conduction offsets on 40, many of them derived from measured gaps. They were 0.91 and 0.93 eV off (root mean square). Half of the valence offsets were within 0.38 eV, but 19 missed by over 1 eV, and the worst by 3.9 eV. Sorted afterwards, those with a face that is said to be made neutral by a partly filled plane, or with a warning of a field, did no better than predicting no change, and those with a gap of over 6 eV were about 1.2 eV off. The work and the dipole are unchecked. About a fifth of the library was added after this comparison: most of its magnets, ordered alloys and semimetals, every crystal of over 24 atoms, and those with Pr, Nd or a noble gas.", "properties": {"valence offset": {"bar": "missed, with a mean error in a change of 0.92 eV, against a bar of 0.35 and 1.76 for predicting no change", "least_change_taken_as_resolved": "0.95 eV"}, "conduction offset": {"bar": "missed, with a mean error in a change of 0.70 eV, against a bar of 0.35 and 1.42 for predicting no change", "least_change_taken_as_resolved": "0.95 eV"}}}, "warnings": ["Nothing tests how far the two crystals would react in time, or whether this interface could be grown. Other faces, endings or oxygen contents can give very different values."], "caution": "Some of these results are doubtful; see the notes after them.", "substrate": {"formula": "MgI2", "space_group": "P-3m1", "lattice_lengths_A": [4.155, 4.155, 6.869], "face": "(0001)", "cells_in_the_ending": 1, "outer_planes_before_relaxing": "I, Mg at 1.7 Å", "on_the_relaxed_bare_face": "each element's outermost atom lies at a depth of 0.0 Å for I and 1.7 Å for Mg", "hse06_gap_eV": 4.13, "r2scan_rvv10_gap_without_spin_orbit_coupling_eV": 4.08, "spin_orbit_coupling_included": true, "bare_ionisation_energy_eV": 6.64, "bare_electron_affinity_eV": 2.51}, "film": {"formula": "InN", "space_group": "P6_3mc", "lattice_lengths_A": [3.54, 3.54, 5.723], "face": "(0001)A", "cells_in_the_ending": 4, "outer_planes_before_relaxing": "In₃, N₄ at 0.7 Å, In₄ at 2.9 Å", "on_the_relaxed_bare_face": "each element's outermost atom lies at a depth of 0.0 Å for In and 0.3 Å for N", "note": "The lattice lengths are the unstrained crystal's, and the bare levels the strained film's.", "hse06_gap_eV": 0.68, "r2scan_rvv10_gap_without_spin_orbit_coupling_eV": 0.04, "spin_orbit_coupling_included": true, "bare_ionisation_energy_eV": null, "bare_electron_affinity_eV": null}, "fit": "4 cells of InN(0001)A on 3 of MgI₂(0001), with [2-1-10] along [1-100], in 44.9 Å² and 91 atoms; the film is strained by +1.6% and +1.6% in the plane and −1.3% along its normal", "values": {"valence_offset_eV": 1.88, "conduction_offset_eV": -1.56, "work_of_separation_J_per_m2": 0.29, "shortest_distance_across_A": 3.33, "interface_dipole_eV": 0.42, "alignment": "straddling (type I), with the lower conduction edge in InN and the higher valence edge in InN"}, "standard_errors": {"work_of_separation_J_per_m2": 0.13, "valence_offset_eV": 0.24, "conduction_offset_eV": 0.24, "interface_dipole_eV": 0.32, "shortest_distance_across_A": 0.67}, "definitions": {"valence_offset_eV": "The film's valence edge less the substrate's.", "conduction_offset_eV": "The film's conduction edge less the substrate's.", "work_of_separation_J_per_m2": "The energy to part the interface into two relaxed slabs, with the film still strained.", "shortest_distance_across_A": "The shortest distance between an atom of the substrate and one of the film.", "interface_dipole_eV": "How far joining raises the film's levels against the substrate's, from where a common vacuum level puts them.", "standard_errors": "Rough allowances for tied endings, a field in a slab, charge in r²SCAN's bands or a semimetal's gap on the k-mesh. They aren't statistical, and leave out the method's own error."}, "search": ["the learned potential PET-MAD, with D3's dispersion, relaxed 32 placings of 2 pairs of endings, and has a work of separation of 0.26 J/m² for this one", "MgI₂ ends, before relaxing and in one cell of its face, in I, Mg at 1.7 Å", "InN(0001)A is made neutral by a partly filled outer plane, and ends, before relaxing and in 4 cells of its face, in In₃, N₄ at 0.7 Å, In₄ at 2.9 Å"], "other_endings": null, "bonding": "shortest distance across 3.33 Å (In–I, the film's atom first); contacts within 1.17 times their covalent radii and 0.7 Å of both atoms' shortest: none", "structure": {"cell_A": [[0.0, 7.197, 0.0], [-6.233, -3.599, 0.0], [0.0, 0.0, 56.0]], "symbols": "I Mg I I Mg I I Mg I I Mg I I Mg I I Mg I I Mg I I Mg I I Mg I In N N N N In In In In N N N N In In In In N N N N In In In In N N N N In In In In N N N N In In In In N N N N In In In In N N N N In In In In N N N N In In In", "substrate_atoms": 27, "positions_from_the_learned_potential_A": [[-2.08, 1.2, 6.76], [-4.16, -0.01, 8.42], [-4.16, 2.39, 10.08], [-2.08, 1.2, 13.6], [-4.16, 0.0, 15.26], [-4.16, 2.4, 16.93], [-2.16, 1.2, 20.41], [-4.23, -0.05, 22.03], [-4.24, 2.38, 23.69], [-4.16, 4.79, 6.76], [-0.0, 7.19, 8.42], [-0.0, 2.39, 10.08], [-4.16, -2.4, 13.6], [0.0, 0.0, 15.26], [-0.0, 2.4, 16.93], [-4.24, -2.43, 20.41], [-0.11, -0.01, 22.03], [-0.08, 2.38, 23.73], [-0.0, 4.79, 6.76], [-2.08, 3.59, 8.42], [-2.08, 5.99, 10.08], [-0.0, 4.8, 13.6], [-2.08, 3.6, 15.26], [-2.08, 6.0, 16.93], [-0.06, 4.78, 20.41], [-2.13, 3.62, 22.04], [-2.15, -1.2, 23.73], [-1.29, 0.34, 49.24], [-1.3, 0.35, 47.05], [-1.29, 3.95, 46.78], [-4.41, 2.14, 46.78], [-4.42, -1.45, 46.78], [-2.35, 5.73, 46.4], [-2.34, 2.16, 46.4], [-5.45, 0.35, 46.44], [-5.43, 3.95, 46.4], [-2.33, 5.76, 44.2], [-2.33, 2.14, 44.2], [-5.45, 0.35, 44.2], [-5.46, 3.95, 44.2], [-1.3, 0.35, 43.6], [-1.29, 3.95, 43.64], [-4.41, 2.15, 43.64], [-4.41, -1.44, 43.64], [-1.3, 0.35, 41.44], [-1.3, 3.95, 41.44], [-4.41, 2.15, 41.44], [-4.41, -1.45, 41.44], [-2.33, 5.75, 40.79], [-2.33, 2.15, 40.79], [-5.45, 0.35, 40.79], [-5.45, 3.95, 40.79], [-2.33, 5.75, 38.62], [-2.33, 2.15, 38.62], [-5.45, 0.35, 38.62], [-5.45, 3.95, 38.62], [-1.3, 0.35, 37.97], [-1.3, 3.95, 37.97], [-4.41, 2.15, 37.97], [-4.41, -1.45, 37.97], [-1.3, 0.35, 35.79], [-1.3, 3.95, 35.79], [-4.41, 2.15, 35.79], [-4.41, -1.45, 35.79], [-2.33, 5.75, 35.15], [-2.33, 2.15, 35.15], [-5.45, 0.35, 35.15], [-5.45, 3.95, 35.15], [-2.33, 5.75, 32.97], [-2.33, 2.15, 32.97], [-5.45, 0.35, 32.97], [-5.45, 3.95, 32.97], [-1.3, 0.35, 32.32], [-1.3, 3.95, 32.32], [-4.41, 2.15, 32.32], [-4.41, -1.45, 32.32], [-1.3, 0.35, 30.19], [-1.3, 3.95, 30.14], [-4.41, 2.16, 30.14], [-4.41, -1.45, 30.14], [-2.31, 5.79, 29.49], [-2.31, 2.11, 29.47], [-5.45, 0.36, 29.6], [-5.5, 3.95, 29.47], [-2.34, 5.75, 27.34], [-2.33, 2.16, 27.32], [-5.44, 0.36, 27.33], [-5.45, 3.95, 27.32], [-1.34, 3.96, 27.04], [-4.37, 2.2, 27.0], [-4.39, -1.49, 27.03]], "relaxed_positions_A": [[-2.08, 1.2, 6.76], [-4.16, -0.01, 8.42], [-4.16, 2.39, 10.08], [-2.08, 1.2, 13.6], [-4.16, 0.0, 15.26], [-4.16, 2.4, 16.93], [-2.15, 1.2, 20.41], [-4.22, -0.05, 22.08], [-4.23, 2.38, 23.7], [-4.16, 4.79, 6.76], [-0.0, 7.19, 8.42], [-0.0, 2.39, 10.08], [-4.16, -2.4, 13.6], [0.0, 0.0, 15.26], [0.0, 2.4, 16.93], [-4.23, -2.42, 20.41], [-0.1, -0.01, 22.07], [-0.08, 2.38, 23.76], [-0.0, 4.79, 6.76], [-2.08, 3.59, 8.42], [-2.08, 5.99, 10.08], [0.0, 4.8, 13.6], [-2.08, 3.6, 15.26], [-2.08, 6.0, 16.93], [-0.06, 4.79, 20.4], [-2.12, 3.62, 22.08], [-2.14, -1.2, 23.76], [-1.29, 0.34, 49.25], [-1.29, 0.35, 47.06], [-1.29, 3.95, 46.8], [-4.41, 2.14, 46.8], [-4.41, -1.44, 46.8], [-2.34, 5.73, 46.41], [-2.34, 2.16, 46.41], [-5.45, 0.35, 46.46], [-5.43, 3.95, 46.41], [-2.33, 5.76, 44.21], [-2.33, 2.14, 44.21], [-5.45, 0.35, 44.22], [-5.46, 3.95, 44.21], [-1.29, 0.35, 43.62], [-1.29, 3.95, 43.66], [-4.41, 2.15, 43.66], [-4.41, -1.44, 43.65], [-1.29, 0.35, 41.46], [-1.29, 3.95, 41.46], [-4.41, 2.15, 41.46], [-4.41, -1.45, 41.46], [-2.33, 5.75, 40.81], [-2.33, 2.15, 40.81], [-5.45, 0.35, 40.81], [-5.45, 3.95, 40.81], [-2.33, 5.75, 38.63], [-2.33, 2.15, 38.63], [-5.45, 0.35, 38.63], [-5.45, 3.95, 38.63], [-1.29, 0.35, 37.98], [-1.29, 3.95, 37.98], [-4.41, 2.15, 37.98], [-4.41, -1.45, 37.98], [-1.29, 0.35, 35.81], [-1.29, 3.95, 35.81], [-4.41, 2.15, 35.81], [-4.41, -1.45, 35.81], [-2.33, 5.75, 35.16], [-2.33, 2.15, 35.16], [-5.45, 0.35, 35.16], [-5.45, 3.95, 35.16], [-2.33, 5.75, 32.98], [-2.33, 2.15, 32.98], [-5.45, 0.35, 32.98], [-5.45, 3.95, 32.98], [-1.29, 0.35, 32.33], [-1.29, 3.95, 32.33], [-4.41, 2.15, 32.33], [-4.41, -1.45, 32.33], [-1.29, 0.35, 30.19], [-1.3, 3.95, 30.14], [-4.4, 2.16, 30.14], [-4.41, -1.45, 30.14], [-2.31, 5.79, 29.49], [-2.31, 2.11, 29.49], [-5.45, 0.36, 29.61], [-5.5, 3.95, 29.48], [-2.33, 5.75, 27.32], [-2.32, 2.15, 27.32], [-5.44, 0.36, 27.32], [-5.45, 3.95, 27.32], [-1.34, 3.95, 27.04], [-4.38, 2.19, 27.03], [-4.39, -1.49, 27.03]], "largest_force_eV_per_A": 0.034}, "notes_on_the_results": {"warnings": ["The slab of InN carries a field, by which its levels are put 0.54 eV lower at the interface than in its middle. The values are less sure for that.", "Alone, the slab of InN has states deep in its gap, as a face that isn't fully reconstructed does. Its bare levels, the dipole and the work may therefore be far from a real surface's, and so may the line-up where the crystals hardly bond.", "r²SCAN all but closes InN's gap, so its edges are less sure.", "The joined cell has next to no gap in r²SCAN, so the offsets depend on how the states there are filled.", "The comparison with measurements had no search of the whole zone, and took every spin–orbit shift from r²SCAN, so it doesn't test how the edges of InN are found here.", "Another pair of endings ties with the first, in this ranking or in the potential's alone, so its values could have come first."], "why_null": "Values of other_endings, bare_ionisation_energy_eV and bare_electron_affinity_eV that aren't known to be sound are left out."}, "run_times": ["structure search with the learned potential PET-MAD and D3 (91 atoms): 249 s on 16 vCPUs (AMD EPYC).", "r²SCAN+rVV10 potentials and edges of a bulk crystal in our DFT code, 2 runs (3 to 4 atoms): 4 to 5 s each on 16 vCPUs (AMD EPYC).", "HSE06 band edges of a bulk crystal in our DFT code, 2 runs (3 to 4 atoms): 6 s each on 16 vCPUs (AMD EPYC).", "r²SCAN+rVV10 relaxation of a slab in our DFT code, 5 runs (27 to 91 atoms): 70 to 575 s each on 16 vCPUs (Intel Xeon).", "r²SCAN+rVV10 single point of a slab in our DFT code, 5 runs (27 to 91 atoms): 31 to 511 s each on 16 vCPUs (Intel Xeon).", "HSE06 band edges of MgI₂, at listed points and over the zone, in our DFT code (3 atoms): 10 s on 16 vCPUs (AMD EPYC).", "HSE06 band edges of InN, at listed points and over the zone, in our DFT code (4 atoms): 10 s on 16 vCPUs (AMD EPYC).", "HSE06 band edges of InN over the zone, without and with spin–orbit coupling, each started from r²SCAN, in our DFT code (4 atoms): 100 s on 16 vCPUs (Intel Xeon)."]}